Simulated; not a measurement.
{"material": "amorphous Si₈₆Ta₁₄ oxynitride with 7% N", "family": "silicate, aluminate and oxynitride glasses", "design": {"Al": 0, "Mg": 0, "Sr": 0, "La": 0, "Y": 0, "Sc": 0, "Ta": 14, "Ti": 0, "nitrogen": 7}, "nominal_atomic_percent": {"Si": 28.67, "Ta": 4.67, "O": 62.0, "N": 4.67}, "method": "One small cell of this glass, which a learned potential quenched from the melt. r²SCAN in the DFT code relaxed the atoms without spin, in a cell whose volume the potential had set, and HSE06 was run on the result. A gap lies between a cell's highest filled and lowest empty levels at Γ, so tail and defect states count. The formation energy is from the elements' crystals and O₂ and N₂ molecules, with no correction. The quench is many orders of magnitude faster than any real melt's, and the glass has no hydrogen or pores, so a deposited film may be denser or lighter. This composition may crystallise, unmix or lose nitrogen when it is really melted.", "check_against_measurements": "None of these values has been checked against measurements.", "atoms_in_the_cell": {"N": 4, "O": 50, "Si": 23, "Ta": 4}, "shows_crystalline_order": false, "formation_energy_ev_per_atom": -2.749, "r2scan_gap_ev": 3.029, "hse06_gap_ev": 4.009, "relaxation": {"converged": true, "steps": 10, "energy_change_ev": -0.185, "largest_force_left_ev_per_angstrom": 0.048}, "structure_from_the_learned_potential": {"cubic_cell_side_angstrom": 10.723, "positions_angstrom": {"N": [[2.229, 6.653, 9.818], [10.641, 8.961, 3.416], [7.909, 9.601, 2.629], [0.502, 4.07, 7.303]], "O": [[3.594, 0.431, 5.205], [4.769, 5.351, 4.015], [9.264, 5.074, 2.456], [9.656, 2.346, 6.103], [9.762, 0.086, 1.597], [2.038, 7.93, 1.298], [0.758, 1.489, 8.518], [8.888, 7.284, 8.863], [8.556, 7.567, 6.373], [2.918, 9.267, 3.508], [8.608, 4.851, 6.706], [9.883, 9.555, 7.967], [7.318, 0.775, 0.677], [10.445, 5.284, 4.832], [8.938, 3.17, 8.589], [5.739, 9.011, 1.059], [0.515, 0.138, 6.362], [1.514, 9.688, 8.804], [2.164, 2.097, 1.037], [1.17, 4.454, 0.564], [6.381, 7.535, 9.554], [3.86, 2.897, 4.661], [9.677, 0.6, 4.237], [8.022, 6.472, 0.617], [6.123, 7.437, 3.062], [7.036, 4.944, 9.217], [2.714, 5.846, 7.279], [3.766, 0.856, 2.62], [4.682, 1.39, 0.227], [2.282, 4.865, 4.84], [4.162, 8.679, 9.614], [1.335, 1.859, 4.754], [6.066, 10.347, 9.505], [0.572, 3.533, 2.846], [10.343, 7.361, 0.179], [2.749, 10.338, 0.49], [7.256, 5.861, 4.751], [2.683, 2.259, 6.976], [1.671, 7.322, 5.054], [0.876, 6.171, 2.632], [2.498, 3.875, 9.006], [6.391, 6.325, 7.172], [0.231, 7.131, 7.218], [6.627, 2.331, 9.472], [8.34, 9.102, 10.684], [5.438, 9.868, 3.642], [8.213, 3.801, 0.398], [4.583, 5.617, 9.073], [6.691, 4.982, 2.296], [3.099, 4.13, 2.416]], "Si": [[7.712, 3.541, 9.582], [6.138, 1.047, 10.318], [6.327, 8.966, 2.625], [2.844, 1.87, 5.415], [8.784, 7.558, 10.432], [6.064, 6.122, 8.745], [9.586, 3.627, 7.15], [6.203, 5.91, 3.544], [10.639, 1.274, 5.344], [7.736, 6.146, 6.254], [3.946, 10.465, 3.774], [5.691, 8.885, 10.145], [10.625, 4.961, 3.285], [3.352, 1.0, 1.079], [8.044, 5.055, 1.418], [1.58, 2.912, 8.008], [8.307, 10.293, 1.085], [9.522, 10.139, 3.128], [3.521, 4.335, 3.994], [2.997, 5.446, 8.809], [1.767, 3.477, 1.737], [0.452, 10.64, 7.964], [9.616, 7.964, 7.571]], "Ta": [[1.47, 8.063, 3.375], [1.15, 5.755, 6.174], [2.436, 8.776, 10.178], [1.099, 6.34, 0.59]]}}, "structure_relaxed_by_dft": {"cubic_cell_side_angstrom": 10.723, "positions_angstrom": {"N": [[2.175, 6.681, 9.767], [10.603, 8.899, 3.42], [7.906, 9.588, 2.643], [0.503, 4.053, 7.281]], "O": [[3.563, 0.427, 5.19], [4.813, 5.313, 4.042], [9.374, 5.15, 2.337], [9.616, 2.329, 6.108], [9.756, 0.051, 1.6], [1.998, 7.972, 1.247], [0.764, 1.475, 8.512], [8.868, 7.274, 8.88], [8.57, 7.6, 6.398], [2.906, 9.27, 3.48], [8.627, 4.876, 6.722], [9.925, 9.539, 8.033], [7.319, 0.762, 0.691], [10.448, 5.273, 4.804], [8.92, 3.17, 8.577], [5.768, 9.023, 1.082], [0.481, 0.118, 6.347], [1.599, 9.691, 8.725], [2.195, 2.12, 1.02], [1.197, 4.484, 0.572], [6.345, 7.534, 9.544], [3.823, 2.885, 4.637], [9.673, 0.595, 4.219], [7.958, 6.481, 0.611], [6.089, 7.416, 3.064], [6.986, 4.921, 9.212], [2.692, 5.812, 7.26], [3.783, 0.838, 2.601], [4.689, 1.361, 0.213], [2.301, 4.903, 4.83], [4.167, 8.662, 9.693], [1.303, 1.871, 4.779], [6.068, 10.326, 9.508], [0.614, 3.548, 2.838], [10.297, 7.359, 0.222], [2.694, 10.373, 0.455], [7.302, 5.904, 4.76], [2.69, 2.258, 6.971], [1.6, 7.381, 5.106], [0.98, 6.176, 2.645], [2.492, 3.865, 9.008], [6.398, 6.334, 7.171], [0.203, 7.074, 7.281], [6.636, 2.308, 9.481], [8.325, 9.105, 10.687], [5.432, 9.858, 3.669], [8.207, 3.808, 0.386], [4.545, 5.642, 9.064], [6.765, 4.957, 2.349], [3.133, 4.155, 2.409]], "Si": [[7.703, 3.533, 9.575], [6.15, 1.026, 10.32], [6.329, 8.954, 2.667], [2.822, 1.865, 5.408], [8.755, 7.559, 10.447], [6.043, 6.12, 8.73], [9.585, 3.623, 7.14], [6.233, 5.896, 3.568], [10.609, 1.273, 5.347], [7.76, 6.173, 6.274], [3.939, 10.459, 3.773], [5.718, 8.885, 10.18], [10.678, 4.978, 3.263], [3.359, 0.998, 1.066], [8.068, 5.063, 1.405], [1.576, 2.908, 7.988], [8.292, 10.275, 1.109], [9.522, 10.12, 3.135], [3.531, 4.338, 3.995], [2.961, 5.446, 8.798], [1.807, 3.5, 1.733], [0.482, 10.632, 7.943], [9.624, 7.96, 7.605]], "Ta": [[1.463, 8.063, 3.399], [1.147, 5.783, 6.15], [2.431, 8.8, 10.164], [1.085, 6.355, 0.578]]}}, "run_times": ["a learned potential's quench at 7 K/ps in LAMMPS, 4 melts to a run, 4 runs (399 to 402 atoms): 3,811 to 4,824 s each on 4 vCPUs (AMD EPYC).", "a learned potential's quench of 6 small cells in LAMMPS (81 atoms): 184 s on 4 vCPUs (AMD EPYC).", "r²SCAN relaxation, 6 runs (78 to 81 atoms): 47 to 98 s each on 16 vCPUs (Intel Xeon).", "r²SCAN single point, 6 runs (78 to 81 atoms): 8 to 25 s each on 16 vCPUs (Intel Xeon).", "HSE06 single point, 6 runs (78 to 81 atoms): 17 to 51 s each on 16 vCPUs (Intel Xeon)."]}